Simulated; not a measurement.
{"material": "P6/mmm ThIr₅(0001) on Pa-3 SrN₂O₆(111)", "family": "metals on semiconductors and insulators", "design": {"substrate": "SrN2O6", "film": "ThIr5", "fit": 1}, "method": "One abrupt interface between two stoichiometric slabs in vacuum, at 0 K, with the film strained to the substrate. Indices are on the axes of each space group's standard setting. Each crystal was relaxed beforehand in r²SCAN+rVV10 in VASP. The learned potential PET-MAD ranked its faces and endings, and with D3 chose the arrangement, and but for magnetic metals and some other magnets set the film's thinning and inner displacements and each slab's far face, which DFT holds as they are. r²SCAN+rVV10 in our DFT code (PAW, 480 eV, dipole correction) relaxed up to 6 Å on each side of the interface, and the same atoms of each slab alone, for up to three pairs of endings. The values are those of the pair with the highest work of separation less the cost of its two cuts, which is the potential's less what the bare slabs gain in DFT. Band edges are those of the unstrained bulk crystals in HSE06, plus any spin–orbit shift from r²SCAN in VASP, lined up by the atoms' potentials in each slab's middle, and followed to the interface along any field there.", "check_against_measurements": {"summary": "The barriers were compared with published measurements on 249 pairs, whatever face was measured and with a pair's two barriers related by its measured gap, and were 0.45 eV off for electrons and 0.53 for holes (root mean square), with the largest misses on wide gaps. Their differences between two substrates under one metal beat predicting none, though for electrons only narrowly without the gaps of over 5 eV, but those between two metals on one substrate didn't: they were 0.44 eV off against 0.38, though 70% of those measured at 0.2 eV or more had the right sign. The works were compared with those of 62 pairs, mostly from liquid drops on ceramics or glass and then raised by 28% (the median by which the solid metals' calculated surface energies exceed their liquids' measured surface tensions), and were 0.76 J/m² too high on average, most of all on nitrides, SiC and diamond, and their differences were worse than predicting none (1.04 against 0.54 J/m²). The dipole is unchecked. Where two metals' barriers were calculated to differ by 0.65 eV or more, the measured difference was typically a third of that, so a ranking of metals is the calculation's, and may not hold in real contacts. The 25 electron barriers that were calculated at 0.6 eV or less, with 1.5 eV or more for holes, were 0.5 eV too low on average. About a fifth of the library was added after this comparison: most of its magnets, ordered alloys and semimetals, every crystal of over 24 atoms, and those with Pr, Nd or a noble gas. Eleven electron barriers with those metals, seven of them Cr's, were then 0.77 eV off, or 0.43 without Cr on BN, which was 2.2 eV too low. Three more were stopped unfinished.", "properties": {"electron barrier": {"bar": "missed, with an error in a change of substrate of 0.63 eV, against a bar of 0.40 and 1.31 for predicting no change", "least_change_taken_as_resolved": "0.65 eV"}, "hole barrier": {"bar": "missed, with an error in a change of substrate of 0.80 eV, against a bar of 0.40 and 1.71 for predicting no change", "least_change_taken_as_resolved": "0.8 eV"}}, "failed": {"a barrier's change between two metals on one substrate": "an error of 0.44 eV, against a bar of 0.40 and 0.38 for predicting no change", "work of separation": "an error in a change of 1.04 J/m², against a bar of 0.45 and 0.54 for predicting no change"}}, "known_limit": "Against measurements of liquid metals on crystals with a gap, this method's works of separation did worse than predicting no change. They are those of ideal, clean faces, and can be many times the measured ones, above all on diamond, SiC and nitrides.", "warnings": ["Only those faces of SrN₂O₆ that have small cells were tried, so it may have one of lower energy.", "Nothing tests how far the two crystals would react in time, or whether this interface could be grown. Other faces, endings or oxygen contents can give very different values."], "caution": "Some of these results are doubtful; see the notes after them.", "substrate": {"formula": "SrN2O6", "space_group": "Pa-3", "lattice_lengths_A": [7.684, 7.684, 7.684], "face": "(111)", "cells_in_the_ending": 1, "outer_planes_before_relaxing": "O₆, N₃ at 0.6 Å, NO₆ at 1.9 Å, Sr₄NO₃ at 2.2 Å", "on_the_relaxed_bare_face": "each element's outermost atom lies at a depth of 0.0 Å for O, 0.6 Å for N and 2.0 Å for Sr", "hse06_gap_eV": 5.78, "r2scan_rvv10_gap_without_spin_orbit_coupling_eV": 4.31, "spin_orbit_coupling_included": true, "bare_ionisation_energy_eV": 9.88, "bare_electron_affinity_eV": 4.1}, "film": {"formula": "ThIr5", "space_group": "P6/mmm", "lattice_lengths_A": [5.281, 5.281, 4.333], "face": "(0001)", "cells_in_the_ending": 1, "outer_planes_before_relaxing": "ThIr₂, Ir₃ at 2.2 Å", "on_the_relaxed_bare_face": "each element's outermost atom lies at a depth of 0.0 Å for Ir and 0.4 Å for Th", "note": "The lattice lengths are the unstrained crystal's, and the bare levels the strained film's.", "bare_work_function_eV": 4.67}, "fit": "4 cells of ThIr₅(0001) on 1 of SrN₂O₆(111), with [2-1-10] along [10-1], in 102.3 Å² and 252 atoms; the film is strained by +2.9% and +2.9% in the plane and −1.7% along its normal", "values": {"electron_barrier_eV": 0.73, "hole_barrier_eV": 5.05, "work_of_separation_J_per_m2": 0.73, "shortest_distance_across_A": 2.07, "interface_dipole_eV": -0.16}, "standard_errors": {}, "definitions": {"electron_barrier_eV": "The substrate's conduction edge less the Fermi level.", "hole_barrier_eV": "The Fermi level less the substrate's valence edge.", "work_of_separation_J_per_m2": "The energy to part the interface into two relaxed slabs, with the film still strained.", "shortest_distance_across_A": "The shortest distance between an atom of the substrate and one of the film.", "interface_dipole_eV": "How far joining raises the film's levels against the substrate's, from where a common vacuum level puts them."}, "search": ["the learned potential PET-MAD, with D3's dispersion, relaxed 32 placings of 2 pairs of endings, and has a work of separation of 0.93 J/m² for this one", "SrN₂O₆ ends, before relaxing and in one cell of its face, in O₆, N₃ at 0.6 Å, NO₆ at 1.9 Å, Sr₄NO₃ at 2.2 Å", "ThIr₅ ends, before relaxing and in one cell of its face, in ThIr₂, Ir₃ at 2.2 Å"], "other_endings": ["in the same DFT with ThIr₅ ending in Ir₃, ThIr₂ at 2.2 Å, which ranks 0.03 J/m² behind: electron barrier 0.76 eV, hole barrier 5.02 eV, dipole +0.42 eV and work of separation 0.65 J/m², with a bare work function of 5.28 eV for ThIr₅ and Ir–O nearest across (its joined cell's furthest atom, of O, moved 0.47 Å; less sure, for a slab that may have changed form)"], "bonding": "shortest distance across 2.07 Å (Ir–O, the film's atom first); contacts within 1.17 times their covalent radii and 0.7 Å of both atoms' shortest: Ir–O 2.9 per nm² at 2.07–2.19 Å, Th–O 2.9 per nm² at 2.49–2.59 Å", "structure": {"cell_A": [[10.867, 0.0, 0.0], [-5.433, 9.411, 0.0], [0.0, 0.0, 48.0]], "symbols": "O O O O O O N N N O O O N O O O Sr Sr Sr Sr O O O N O O O N N N O O O O O O O O O O O O N N N O O O N O O O Sr Sr Sr Sr O O O N O O O N N N O O O O O O O O O O O O N N N O O O N O O O Sr Sr Sr Sr O O O N O O O N N N O O O O O O O O O O O O N N N O O O N O O O Sr Sr Sr Sr O O O N O O O N N N O O O O O O O O O O O O N N N O O O N O O O Sr Sr Sr Sr O O O N O O O N N N O O O O O O Ir Ir Ir Th Ir Ir Ir Ir Ir Th Ir Ir Ir Ir Ir Th Ir Ir Ir Ir Ir Th Ir Ir Ir Ir Ir Th Ir Ir Ir Ir Ir Th Ir Ir Ir Ir Ir Th Ir Ir Ir Ir Ir Th Ir Ir Ir Ir Ir Th Ir Ir Ir Ir Ir Th Ir Ir Ir Ir Ir Th Ir Ir Ir Ir Ir Th Ir Ir", "substrate_atoms": 180, "positions_from_the_learned_potential_A": [[3.96, 6.55, 6.74], [3.21, 0.15, 6.73], [9.08, 2.73, 6.73], [-1.39, 7.55, 6.7], [-0.44, 4.44, 6.69], [1.8, 6.83, 6.69], [-1.68, 8.59, 7.29], [-1.19, 3.68, 7.29], [2.84, 6.57, 7.3], [-1.38, 3.85, 8.54], [2.78, 6.3, 8.54], [-1.42, 8.68, 8.54], [10.86, 0.0, 8.53], [-4.43, 8.67, 8.55], [0.13, 1.24, 8.52], [4.28, 8.91, 8.54], [0.0, 6.27, 8.61], [5.36, 6.28, 8.87], [2.75, 1.5, 8.86], [8.18, 1.63, 8.87], [4.31, 3.71, 8.49], [5.48, 1.89, 8.51], [6.48, 3.81, 8.53], [5.42, 3.14, 8.5], [1.39, 8.74, 9.06], [-2.85, 6.25, 9.07], [1.44, 3.83, 9.07], [1.74, 4.09, 10.25], [1.01, 8.87, 10.25], [-2.76, 5.86, 10.25], [1.28, 5.1, 10.81], [0.36, 7.96, 10.81], [-1.65, 5.76, 10.8], [7.06, 5.58, 10.89], [2.52, 3.33, 10.88], [6.73, 0.51, 10.88], [3.8, 0.62, 11.11], [8.44, 2.99, 11.12], [4.06, 5.81, 11.12], [9.59, 1.15, 11.14], [5.08, 7.73, 11.15], [1.64, 0.55, 11.14], [9.18, 2.18, 11.72], [4.39, 6.86, 11.72], [2.73, 0.37, 11.72], [4.02, 7.03, 12.9], [-2.67, 9.38, 12.9], [-1.35, 2.41, 12.9], [5.43, 3.14, 13.09], [6.5, 2.47, 13.1], [5.48, 4.4, 13.1], [4.32, 2.55, 13.1], [-0.0, 0.0, 13.24], [5.43, 0.0, 13.24], [-2.72, 4.71, 13.24], [2.72, 4.71, 13.24], [-1.07, 6.95, 13.39], [-0.05, 5.02, 13.39], [1.11, 6.86, 13.39], [0.0, 6.27, 13.39], [1.41, 2.38, 13.58], [8.1, 0.03, 13.58], [6.79, 7.0, 13.58], [-3.74, 7.25, 14.77], [1.03, 2.54, 14.77], [2.72, 9.03, 14.77], [-4.13, 8.31, 15.32], [0.3, 1.68, 15.32], [3.83, 8.83, 15.32], [1.65, 8.8, 15.4], [-3.02, 6.44, 15.4], [1.36, 3.58, 15.4], [-1.65, 3.75, 15.52], [3.02, 6.11, 15.52], [-1.36, 8.97, 15.52], [4.13, 4.23, 15.6], [5.13, 1.46, 15.6], [7.04, 3.72, 15.6], [3.74, 5.3, 16.15], [4.41, 0.59, 16.15], [8.15, 3.52, 16.15], [4.02, 0.76, 17.34], [8.2, 3.1, 17.34], [4.08, 5.55, 17.34], [0.0, 6.27, 17.53], [1.07, 5.6, 17.53], [0.05, 7.53, 17.53], [-1.11, 5.69, 17.53], [5.43, 3.14, 17.68], [0.0, 3.14, 17.68], [2.72, 7.84, 17.68], [-2.72, 7.84, 17.68], [9.8, 0.67, 17.83], [5.39, 8.15, 17.83], [1.11, 0.59, 17.83], [-0.0, 0.0, 17.83], [6.85, 5.51, 18.02], [2.67, 3.17, 18.02], [6.79, 0.72, 18.02], [7.12, 0.98, 19.21], [6.46, 5.68, 19.21], [2.72, 2.75, 19.21], [6.74, 2.04, 19.76], [5.73, 4.82, 19.76], [3.83, 2.56, 19.76], [1.65, 2.53, 19.84], [7.85, 0.17, 19.84], [6.8, 6.72, 19.84], [3.78, 6.88, 19.95], [-2.42, 9.25, 19.95], [-1.36, 2.69, 19.95], [-1.3, 7.37, 20.03], [-0.3, 4.6, 20.03], [1.6, 6.85, 20.03], [-1.69, 8.43, 20.59], [-1.03, 3.73, 20.59], [2.72, 6.66, 20.59], [-1.41, 3.9, 21.77], [2.76, 6.24, 21.77], [-1.35, 8.69, 21.77], [-0.0, 0.0, 21.97], [-4.37, 8.74, 21.97], [0.05, 1.26, 21.97], [4.32, 8.82, 21.97], [0.0, 6.27, 22.12], [5.43, 6.27, 22.12], [2.72, 1.57, 22.12], [8.15, 1.57, 22.12], [4.37, 3.81, 22.26], [5.39, 1.88, 22.26], [6.55, 3.72, 22.26], [5.43, 3.14, 22.26], [1.41, 8.65, 22.46], [-2.76, 6.31, 22.46], [1.35, 3.86, 22.46], [1.7, 4.11, 23.62], [1.06, 8.84, 23.63], [-2.73, 5.89, 23.62], [1.32, 5.16, 24.2], [0.34, 8.0, 24.24], [-1.62, 5.76, 24.21], [7.09, 5.59, 24.23], [2.42, 3.3, 24.26], [6.84, 0.48, 24.24], [3.81, 0.8, 24.55], [8.48, 2.88, 24.5], [4.21, 5.77, 24.56], [9.66, 1.07, 24.57], [5.17, 7.71, 24.56], [1.67, 0.54, 24.58], [9.24, 2.1, 25.12], [4.53, 6.82, 25.16], [2.77, 0.49, 25.16], [4.2, 6.99, 26.36], [2.83, 0.11, 26.36], [-1.29, 2.37, 26.31], [5.46, 3.25, 26.97], [6.54, 2.62, 26.86], [5.47, 4.49, 27.04], [4.38, 2.62, 26.99], [-5.35, 9.37, 26.56], [5.48, 0.15, 26.42], [-2.62, 4.64, 26.39], [2.7, 4.75, 26.4], [-0.84, 7.22, 27.09], [-0.08, 5.21, 26.87], [1.3, 6.88, 27.01], [0.12, 6.44, 26.99], [1.42, 2.52, 26.87], [8.12, 0.05, 26.77], [-3.76, 6.95, 26.71], [-3.66, 6.98, 27.94], [1.17, 2.63, 28.08], [2.65, 9.38, 28.01], [-4.31, 7.87, 28.58], [0.66, 1.66, 28.71], [3.71, 9.03, 28.63], [7.0, 0.22, 28.63], [-2.95, 6.13, 28.57], [1.48, 3.7, 28.68], [3.89, 1.0, 41.09], [2.49, 3.34, 41.1], [5.21, 3.37, 41.31], [3.85, 5.71, 39.5], [6.37, 4.04, 39.12], [4.04, 2.7, 39.12], [3.97, 1.05, 37.09], [2.42, 3.3, 37.09], [5.06, 3.64, 36.91], [3.75, 5.94, 35.23], [6.58, 4.46, 34.87], [3.6, 2.76, 34.87], [3.96, 1.11, 32.96], [2.46, 3.41, 32.56], [5.14, 3.56, 32.91], [3.94, 5.64, 31.21], [6.57, 3.71, 30.68], [4.31, 2.36, 30.69], [9.32, 1.0, 41.09], [7.93, 3.34, 41.1], [-0.23, 3.37, 41.31], [-1.58, 5.71, 39.5], [0.94, 4.04, 39.12], [-1.4, 2.7, 39.12], [9.4, 1.05, 37.09], [7.85, 3.3, 37.09], [-0.37, 3.64, 36.91], [-1.56, 5.68, 35.14], [1.3, 4.08, 34.87], [9.25, 2.4, 34.89], [9.23, 1.03, 32.57], [7.85, 3.32, 32.93], [-0.27, 3.36, 32.88], [-1.74, 6.04, 30.9], [0.7, 4.47, 30.64], [-1.75, 3.26, 30.68], [1.17, 5.71, 41.09], [-0.22, 8.05, 41.1], [2.49, 8.08, 41.31], [6.57, 1.01, 39.5], [3.66, 8.75, 39.12], [1.32, 7.4, 39.12], [1.25, 5.76, 37.09], [-0.3, 8.01, 37.09], [2.35, 8.34, 36.91], [6.47, 1.19, 35.19], [3.85, 9.13, 34.86], [0.86, 7.42, 34.87], [0.98, 5.73, 32.89], [-0.29, 8.11, 32.55], [2.42, 8.11, 32.9], [6.65, 0.84, 31.06], [3.8, 8.45, 30.66], [1.52, 6.96, 30.67], [6.6, 5.71, 41.09], [5.21, 8.05, 41.1], [-2.94, 8.08, 41.31], [1.13, 1.01, 39.5], [-1.78, 8.75, 39.12], [-4.11, 7.4, 39.12], [6.69, 5.76, 37.09], [5.13, 8.01, 37.09], [-3.09, 8.34, 36.91], [1.14, 1.0, 35.22], [-1.4, 8.8, 34.89], [6.57, 7.11, 34.88], [6.68, 5.78, 32.54], [5.11, 7.99, 32.88], [-3.03, 8.26, 32.92], [0.99, 1.23, 31.2], [-1.95, 9.3, 30.69], [-4.36, 7.91, 30.68]], "relaxed_positions_A": [[3.96, 6.55, 6.74], [3.21, 0.15, 6.73], [9.08, 2.73, 6.73], [-1.39, 7.55, 6.7], [-0.44, 4.44, 6.69], [1.8, 6.83, 6.69], [-1.68, 8.59, 7.29], [-1.19, 3.68, 7.29], [2.84, 6.57, 7.3], [-1.38, 3.85, 8.54], [2.78, 6.3, 8.54], [-1.42, 8.68, 8.54], [10.86, 0.0, 8.53], [-4.43, 8.67, 8.55], [0.13, 1.24, 8.52], [4.28, 8.91, 8.54], [0.0, 6.27, 8.61], [5.36, 6.28, 8.87], [2.75, 1.5, 8.86], [8.18, 1.63, 8.87], [4.31, 3.71, 8.49], [5.48, 1.89, 8.51], [6.48, 3.81, 8.53], [5.42, 3.14, 8.5], [1.39, 8.74, 9.06], [-2.85, 6.25, 9.07], [1.44, 3.83, 9.07], [1.74, 4.09, 10.25], [1.01, 8.87, 10.25], [-2.76, 5.86, 10.25], [1.28, 5.1, 10.81], [0.36, 7.96, 10.81], [-1.65, 5.76, 10.8], [7.06, 5.58, 10.89], [2.52, 3.33, 10.88], [6.73, 0.51, 10.88], [3.8, 0.62, 11.11], [8.44, 2.99, 11.12], [4.06, 5.81, 11.12], [9.59, 1.15, 11.14], [5.08, 7.73, 11.15], [1.64, 0.55, 11.14], [9.18, 2.18, 11.72], [4.39, 6.86, 11.72], [2.73, 0.37, 11.72], [4.02, 7.03, 12.9], [-2.67, 9.38, 12.9], [-1.35, 2.41, 12.9], [5.43, 3.14, 13.09], [6.5, 2.47, 13.1], [5.48, 4.4, 13.1], [4.32, 2.55, 13.1], [0.0, 0.0, 13.24], [5.43, 0.0, 13.24], [-2.72, 4.71, 13.24], [2.72, 4.71, 13.24], [-1.07, 6.95, 13.39], [-0.05, 5.02, 13.39], [1.11, 6.86, 13.39], [0.0, 6.27, 13.39], [1.41, 2.38, 13.58], [8.1, 0.03, 13.58], [6.79, 7.0, 13.58], [-3.74, 7.25, 14.77], [1.03, 2.54, 14.77], [2.72, 9.03, 14.77], [-4.13, 8.31, 15.32], [0.3, 1.68, 15.32], [3.83, 8.83, 15.32], [1.65, 8.8, 15.4], [-3.02, 6.44, 15.4], [1.36, 3.58, 15.4], [-1.65, 3.75, 15.52], [3.02, 6.11, 15.52], [-1.36, 8.97, 15.52], [4.13, 4.23, 15.6], [5.13, 1.46, 15.6], [7.04, 3.72, 15.6], [3.74, 5.3, 16.15], [4.41, 0.59, 16.15], [8.15, 3.52, 16.15], [4.02, 0.76, 17.34], [8.2, 3.1, 17.34], [4.08, 5.55, 17.34], [0.0, 6.27, 17.53], [1.07, 5.6, 17.53], [0.05, 7.53, 17.53], [-1.11, 5.69, 17.53], [5.43, 3.14, 17.68], [0.0, 3.14, 17.68], [2.72, 7.84, 17.68], [-2.72, 7.84, 17.68], [9.8, 0.67, 17.83], [5.39, 8.15, 17.83], [1.11, 0.59, 17.83], [0.0, 0.0, 17.83], [6.85, 5.51, 18.02], [2.67, 3.17, 18.02], [6.79, 0.72, 18.02], [7.12, 0.98, 19.21], [6.46, 5.68, 19.21], [2.72, 2.75, 19.21], [6.74, 2.04, 19.76], [5.73, 4.82, 19.76], [3.83, 2.56, 19.76], [1.65, 2.53, 19.84], [7.85, 0.17, 19.84], [6.8, 6.72, 19.84], [3.78, 6.88, 19.95], [-2.42, 9.25, 19.95], [-1.36, 2.69, 19.95], [-1.3, 7.37, 20.03], [-0.3, 4.6, 20.03], [1.6, 6.85, 20.03], [-1.69, 8.43, 20.59], [-1.03, 3.73, 20.59], [2.72, 6.66, 20.59], [-1.41, 3.9, 21.77], [2.76, 6.24, 21.77], [-1.35, 8.69, 21.77], [0.0, 0.0, 21.97], [-4.37, 8.74, 21.97], [0.05, 1.26, 21.97], [4.32, 8.82, 21.97], [0.0, 6.27, 22.12], [5.43, 6.27, 22.12], [2.72, 1.57, 22.12], [8.15, 1.57, 22.12], [4.37, 3.81, 22.26], [5.39, 1.88, 22.26], [6.55, 3.72, 22.26], [5.43, 3.14, 22.26], [1.41, 8.65, 22.46], [-2.76, 6.31, 22.46], [1.35, 3.86, 22.46], [1.72, 4.13, 23.62], [1.02, 8.85, 23.63], [-2.73, 5.85, 23.62], [1.35, 5.2, 24.17], [0.3, 8.0, 24.2], [-1.62, 5.68, 24.18], [7.08, 5.55, 24.22], [2.45, 3.34, 24.24], [6.78, 0.49, 24.22], [3.83, 0.76, 24.46], [8.44, 2.91, 24.43], [4.16, 5.74, 24.48], [9.61, 1.09, 24.45], [5.15, 7.67, 24.46], [1.66, 0.56, 24.47], [9.2, 2.12, 25.04], [4.49, 6.8, 25.07], [2.76, 0.47, 25.06], [4.16, 6.99, 26.26], [2.8, 0.08, 26.26], [-1.32, 2.36, 26.22], [5.42, 3.25, 26.76], [6.5, 2.61, 26.66], [5.44, 4.5, 26.89], [4.33, 2.63, 26.79], [-5.38, 9.36, 26.5], [5.45, 0.14, 26.52], [-2.65, 4.63, 26.5], [2.68, 4.76, 26.51], [-0.96, 7.14, 26.75], [-0.05, 5.16, 26.69], [1.2, 6.93, 26.83], [0.05, 6.41, 26.75], [1.38, 2.49, 26.72], [8.15, 0.01, 26.62], [-3.82, 6.95, 26.6], [-3.68, 7.04, 27.85], [1.1, 2.6, 27.93], [2.71, 9.39, 27.89], [-4.39, 7.88, 28.48], [0.57, 1.62, 28.55], [3.76, 8.99, 28.51], [7.06, 0.21, 28.52], [-2.91, 6.24, 28.48], [1.36, 3.69, 28.54], [3.83, 1.03, 40.94], [2.44, 3.37, 40.95], [5.15, 3.41, 41.16], [3.79, 5.74, 39.35], [6.32, 4.07, 38.97], [3.98, 2.73, 38.97], [3.91, 1.09, 36.94], [2.36, 3.33, 36.94], [5.01, 3.67, 36.76], [3.68, 5.97, 35.06], [6.51, 4.53, 34.72], [3.51, 2.81, 34.74], [3.8, 1.16, 32.8], [2.43, 3.52, 32.45], [5.12, 3.52, 32.8], [3.94, 5.69, 31.04], [6.48, 3.75, 30.55], [4.37, 2.3, 30.52], [9.26, 1.03, 40.94], [7.87, 3.37, 40.95], [-0.28, 3.41, 41.16], [-1.64, 5.74, 39.35], [0.88, 4.07, 38.97], [-1.45, 2.73, 38.97], [9.35, 1.09, 36.94], [7.79, 3.33, 36.94], [-0.43, 3.67, 36.76], [-1.61, 5.74, 34.99], [1.28, 4.12, 34.73], [9.19, 2.39, 34.76], [9.26, 1.11, 32.47], [7.83, 3.43, 32.78], [-0.35, 3.46, 32.79], [-1.79, 6.09, 30.81], [0.72, 4.41, 30.51], [-1.79, 3.37, 30.52], [1.11, 5.74, 40.94], [-0.28, 8.08, 40.95], [2.43, 8.11, 41.16], [6.51, 1.04, 39.35], [3.6, 8.78, 38.97], [1.26, 7.43, 38.97], [1.2, 5.79, 36.94], [-0.36, 8.04, 36.94], [2.29, 8.37, 36.76], [6.38, 1.26, 35.04], [3.76, 9.22, 34.7], [0.8, 7.48, 34.72], [0.92, 5.78, 32.69], [-0.26, 8.22, 32.44], [2.48, 7.99, 32.78], [6.74, 0.86, 30.9], [3.77, 8.54, 30.55], [1.51, 6.97, 30.52], [6.55, 5.74, 40.94], [5.15, 8.08, 40.95], [-3.0, 8.11, 41.16], [1.08, 1.04, 39.35], [-1.83, 8.78, 38.97], [-4.17, 7.43, 38.97], [6.63, 5.79, 36.94], [5.08, 8.04, 36.94], [-3.14, 8.37, 36.76], [1.07, 1.03, 35.04], [-1.4, 8.82, 34.74], [6.51, 7.11, 34.74], [6.58, 5.83, 32.43], [5.15, 8.13, 32.73], [-3.05, 8.27, 32.81], [0.98, 1.33, 31.03], [-1.91, 9.29, 30.57], [-4.31, 8.03, 30.54]], "largest_force_eV_per_A": 0.166}, "notes_on_the_results": {"warnings": ["In the joined cell, through much of the slab of ThIr₅, some distances between neighbours have changed by about 0.4 Å beyond any strain, so it may no longer have the structure that is named."]}, "run_times": ["structure search with the learned potential PET-MAD and D3 (252 atoms): 1,212 s on 16 vCPUs (AMD EPYC).", "r²SCAN+rVV10 potentials and edges of a bulk crystal in our DFT code (36 atoms): 6 s on 16 vCPUs (AMD EPYC).", "HSE06 band edges of a bulk crystal in our DFT code (36 atoms): 16 s on 60 vCPUs (AMD EPYC).", "r²SCAN+rVV10 relaxation of a slab in our DFT code, 7 runs (72 to 252 atoms): 222 to 3,843 s each on 16 vCPUs (AMD EPYC, Intel Xeon).", "r²SCAN+rVV10 single point of a slab in our DFT code, 2 runs (252 atoms): 470 to 666 s each on 60 vCPUs (AMD EPYC, Intel Xeon).", "r²SCAN+rVV10 single point of a slab in our DFT code, 3 runs (72 to 180 atoms): 130 to 441 s each on 16 vCPUs (AMD EPYC, Intel Xeon)."]}